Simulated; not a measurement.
{"formula": "La2Pd8As", "space_group": "Amm2", "property": "orbital make-up of the electronic states", "method": {"name": "r²SCAN, with Löwdin's projections of the states", "program": "our DFT code", "known_error": "In our tests on 61 crystals, our DFT code and VASP agreed within 0.05 eV on a centre and 1 point on a share nine times in ten, but another choice of orbitals often changes a share by 10 to 60% of itself, and typically moves a centre by 0.1 eV, or by 0.3 for an early metal's d and 0.7 for a metal's p."}, "notes": ["Our DFT code projects the states on free atoms' orbitals, made orthogonal by Löwdin's method, and our own script averages over energy, so counts and shares are approximate.", "A shell's centre is the mean energy of the middle 80% of its filled states, over all its element's atoms, and its marks are the means around their 10% and 90% points. Its count includes its share of the bonds, so a formally empty shell has one too.", "Energies are from the Fermi level, and states are counted down to −12 eV, or −17 for La 5d, As 4s and As 4p. A shell may have gaps between its marks, so its centre is a mean and needn't be a level. Weight in a distant band can pull a mark far out, and the centre too.", "Densities of states are of both spins, and are converged to about 5%, except beside narrow peaks and in dips. Those at the Fermi level are averaged over about 0.1 eV, so beside a steep edge they take in its tail.", "The rest of the states lies in shells that aren't named, such as most elements' outer s, or in no orbital, as between the atoms. Most metals' empty p shells aren't projected on, so their neighbours' counts and shares take in part of that weight.", "The d shell of La is wide enough to take in part of the neighbours' states, so its weight in the filled states and at the Fermi level can be too high.", "The f shell of La is empty in the free atom, so its count is mixed in from other states, and its weight in the filled states and at the Fermi level depends much on the projection."], "structure": {"cell": {"a": 4.367, "b": 17.685, "c": 5.392}, "sites": [["La", "4d", 0, 0.1273, 0], ["Pd", "2a", 0, 0, 0.5041], ["Pd", "2b", 0.5, 0, 0.1672], ["Pd", "4d", 0, 0.2032, 0.4974], ["Pd", "4e", 0.5, 0.1151, 0.5017], ["Pd", "4e", 0.5, 0.2462, 0.2365], ["As", "2b", 0.5, 0, 0.7312]], "relaxed_in": "r²SCAN", "starting_structure": "a guess, made by putting other elements into another crystal's structure, and relaxing or resizing it with learned potentials"}, "values": {"filled_shells": {"La 5d": {"electrons_per_atom": 1.9, "centre_eV": -2.8, "lower_mark_eV": -5.0, "upper_mark_eV": -0.7}, "La 4f": {"electrons_per_atom": 0.2, "centre_eV": -2.15, "lower_mark_eV": -4.2, "upper_mark_eV": -0.5}, "Pd 4d": {"electrons_per_atom": 9.3, "centre_eV": -2.91, "lower_mark_eV": -4.6, "upper_mark_eV": -1.2}, "As 4s": {"electrons_per_atom": 1.5, "centre_eV": -12.22, "lower_mark_eV": -12.5, "upper_mark_eV": -7.0}, "As 4p": {"electrons_per_atom": 3.5, "centre_eV": -4.37, "lower_mark_eV": -6.1, "upper_mark_eV": -0.8}}, "states_at_the_fermi_level_per_eV_per_atom": 0.41, "mean_states_per_eV_per_atom_in_ranges_from_the_fermi_level": {"−1.5 to 0 eV": 0.81, "−0.3 to 0 eV": 0.46, "0 to 0.3 eV": 0.37, "0 to 1.5 eV": 0.44}, "shares_at_the_fermi_level_percent": {"Pd 4d": 54, "La 5d": 12, "As 4p": 12, "La 4f": 2, "As 4s": 1, "the rest": 20}, "states_at_the_fermi_level_per_eV_per_atom_of_its_element": {"La 5d": 0.28, "La 4f": 0.046, "Pd 4d": 0.31, "As 4s": 0.033, "As 4p": 0.53}}, "ground_state": {"method": "r²SCAN", "program": "our DFT code", "energy_above_hull_meV_per_atom": 0, "magnetic_order": "none"}, "notes_on_the_results": {"notes": ["Within 1.5 eV of the Fermi level the density of states, per eV and atom and averaged over about 0.1 eV, is highest (1.52) at the lower end of that range. Within 1.5 eV of the Fermi level it is lowest (0.32) at +0.80 eV."]}, "run_times": {"this_property": ["Our DFT code, r²SCAN single point with density of states (11 atoms, 392 k-points, 2,535-point k-mesh for the density of states): 2.7 min on 16 vCPUs (Intel Xeon)."]}}